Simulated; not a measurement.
{"series": "Adsorption of the methylaluminium chlorides on fluorinated β-Ga₂O₃(010), with 2.9 terminal F and 8.7 bridging F per nm²", "what_changes": "the number of Cl", "about": "These values are gathered from the members' own records, and the series may have further members that aren't given here. A pair of members is compared in the methods that have both. The methods disagree on it if two put it in opposite orders, each by more than any stated margin, and it's otherwise too close to tell if one is within that margin. Signs are counted likewise. A percentage is null where the mean size is within the margin. Agreement between methods doesn't show that they're right.", "quantities": [{"quantity": "adsorption energy, in eV", "methods_and_checks": ["Plane-wave PAW DFT, with one adsorbate in a periodic slab's cell. A learned potential proposed the poses, r²SCAN+rVV10 relaxed the best, and the other functionals took its lowest structure, which they relaxed again on metals and left as it was elsewhere, so another form may be lower in them. Each value is for the lowest structure found in which the adsorbate stays whole, counted from the clean slab and the free adsorbate, and is negative for binding. A member that reacted in every start, or in effect in its lowest structure, is missing. Reactions weren't searched for and no barrier was calculated, so a member with no remark on a lower product may be only metastable too. Members can also differ in their cell, as each one's coverage shows, and unlike surfaces in their slab's thickness and in how fully they're ended."], "members": [{"member": "AlMe3", "note": "0.7 per nm²; Al bonded to the surface's F at 1.74 Å, with 1 Al–C bond much stretched; counted from a metastable form of the clean slab; counted from the monomer, though its vapour can be largely dimers; the search also met a lower product of a reaction, at -3.66 eV in r²SCAN+rVV10; its class is unchecked against measurements; its own record has a doubt", "rev-vdW-DF2": -1.87, "RPBE-D3": -1.66, "HSE06-D3": -2.04, "ωB97M-V": -2.11}, {"member": "AlMe2Cl", "note": "0.7 per nm²; Al bonded to the surface's F at 1.72 Å; counted from a metastable form of the clean slab; counted from the monomer, though its vapour can be largely dimers; the search also met a lower product of a reaction, at -3.58 eV in r²SCAN+rVV10; its class is unchecked against measurements", "r²SCAN+rVV10": -2.44, "rev-vdW-DF2": -2.03, "RPBE-D3": -1.69, "HSE06-D3": -2.3, "ωB97M-V": -2.34}, {"member": "AlCl3", "note": "0.7 per nm²; Al bonded to the surface's F at 1.74 Å; counted from a metastable form of the clean slab; counted from the monomer, though its vapour can be largely dimers; its class is unchecked against measurements", "r²SCAN+rVV10": -2.55, "rev-vdW-DF2": -2.16, "RPBE-D3": -1.82, "HSE06-D3": -2.47, "ωB97M-V": -2.47}]}]}